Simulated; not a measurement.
{"series": "Whole layers on Ni(111)", "what_changes": "the metal", "about": "These values are gathered from the members' own records, and the series may have further members that aren't given here. A pair of members is compared in the methods that have both. The methods disagree on it if two put it in opposite orders, each by more than any stated margin, and it's otherwise too close to tell if one is within that margin. Signs are counted likewise. A percentage is null where the mean size is within the margin. Agreement between methods doesn't show that they're right.", "quantities": [{"quantity": "layer 1's energy per atom over the bulk metal, in eV", "methods_and_checks": ["Slab DFT in our DFT code, on pseudomorphic layers in the face's smallest cell, whose stacking r²SCAN+rVV10 chose and each method relaxed (VASP's values are single points). A negative first layer wets. This method missed our own mark against measurements. In r²SCAN+rVV10 the first layer's sign gave the observed growth in 29 of 35 pairs, and wrongly said 'wets' in 1 and 'does not wet' in 5, while guessing that metals alone are wetted gets 29. Most of the latter misses are cobalt's. Real growth needn't be in equilibrium, and no nitride or carbide was among those pairs. On twelve of their own faces, metals' layers, which should be zero, were within 0.04 eV of it (about 1% of their cohesive energies). The smallest cell can hold a layer that isn't stable. "], "members": [{"member": "Co", "note": "Its own record lists doubts.", "r²SCAN+rVV10": 0.1, "PBEsol": 0.11, "rev-vdW-DF2": 0.11, "RPBE": 0.1}, {"member": "Cu", "note": "Its own record lists doubts.", "r²SCAN+rVV10": -0.11, "PBEsol": -0.16, "rev-vdW-DF2": -0.16, "RPBE": -0.14}, {"member": "Os", "note": "Its own record lists doubts.", "r²SCAN+rVV10": 1.15, "PBEsol": 1.05, "rev-vdW-DF2": 1.0, "RPBE": 0.85}, {"member": "Rh", "note": "Its own record lists doubts.", "r²SCAN+rVV10": 0.37, "PBEsol": 0.41, "rev-vdW-DF2": 0.4, "RPBE": 0.28}, {"member": "Ru", "note": "Its own record lists doubts.", "r²SCAN+rVV10": 0.83, "PBEsol": 0.75, "rev-vdW-DF2": 0.73, "RPBE": 0.65}, {"member": "V", "note": "Its own record lists doubts.", "r²SCAN+rVV10": 0.46, "PBEsol": 0.32, "rev-vdW-DF2": 0.32, "RPBE": 0.39}], "agreement": {"margin": 0.04, "PBEsol against r²SCAN+rVV10": {"on_each_member's_sign": {"agree": 6, "disagree": 0}, "on_each_pair's_order": {"agree": 14, "disagree": 1}, "mean_difference": -0.0533, "mean_absolute_difference_as_percent_of_the_mean_size": 13.9, "mean_absolute_difference_in_changes_between_members_as_percent_of_their_mean_size": 14.7}, "rev-vdW-DF2 against r²SCAN+rVV10": {"on_each_member's_sign": {"agree": 6, "disagree": 0}, "on_each_pair's_order": {"agree": 14, "disagree": 1}, "mean_difference": -0.0667, "mean_absolute_difference_as_percent_of_the_mean_size": 15.9, "mean_absolute_difference_in_changes_between_members_as_percent_of_their_mean_size": 16.3}, "RPBE against r²SCAN+rVV10": {"on_each_member's_sign": {"agree": 6, "disagree": 0}, "on_each_pair's_order": {"agree": 15, "disagree": 0}, "mean_difference": -0.112, "mean_absolute_difference_as_percent_of_the_mean_size": 22.2, "mean_absolute_difference_in_changes_between_members_as_percent_of_their_mean_size": 23.0}}}, {"quantity": "layer 2's energy per atom over the bulk metal, in eV", "methods_and_checks": ["Slab DFT in our DFT code, on pseudomorphic layers in the face's smallest cell, whose stacking r²SCAN+rVV10 chose and each method relaxed (VASP's values are single points). A negative first layer wets. This method missed our own mark against measurements. In r²SCAN+rVV10 the first layer's sign gave the observed growth in 29 of 35 pairs, and wrongly said 'wets' in 1 and 'does not wet' in 5, while guessing that metals alone are wetted gets 29. Most of the latter misses are cobalt's. Real growth needn't be in equilibrium, and no nitride or carbide was among those pairs. On twelve of their own faces, metals' layers, which should be zero, were within 0.04 eV of it (about 1% of their cohesive energies). The smallest cell can hold a layer that isn't stable. "], "members": [{"member": "Co", "note": "Its own record lists doubts.", "r²SCAN+rVV10": -0.11, "PBEsol": -0.07, "rev-vdW-DF2": -0.07, "RPBE": -0.08}, {"member": "Cu", "note": "Its own record lists doubts.", "r²SCAN+rVV10": 0.01, "PBEsol": -0.01, "rev-vdW-DF2": -0.01, "RPBE": 0.0}, {"member": "Os", "note": "Its own record lists doubts.", "r²SCAN+rVV10": 1.28, "PBEsol": 1.25, "rev-vdW-DF2": 1.12, "RPBE": 0.87}, {"member": "Rh", "note": "Its own record lists doubts.", "r²SCAN+rVV10": 0.68, "PBEsol": 0.57, "rev-vdW-DF2": 0.53, "RPBE": 0.45}, {"member": "Ru", "note": "Its own record lists doubts.", "r²SCAN+rVV10": 0.7, "PBEsol": 0.68, "rev-vdW-DF2": 0.62, "RPBE": 0.47}, {"member": "V", "note": "Its own record lists doubts.", "r²SCAN+rVV10": 0.2, "PBEsol": 0.17, "rev-vdW-DF2": 0.14, "RPBE": 0.13}], "agreement": {"margin": 0.04, "PBEsol against r²SCAN+rVV10": {"on_each_member's_sign": {"agree": 5, "disagree": 0, "too_close_to_tell": 1}, "on_each_pair's_order": {"agree": 14, "disagree": 0, "too_close_to_tell": 1}, "mean_difference": -0.0283, "mean_absolute_difference_as_percent_of_the_mean_size": 8.4, "mean_absolute_difference_in_changes_between_members_as_percent_of_their_mean_size": 8.3}, "rev-vdW-DF2 against r²SCAN+rVV10": {"on_each_member's_sign": {"agree": 5, "disagree": 0, "too_close_to_tell": 1}, "on_each_pair's_order": {"agree": 14, "disagree": 0, "too_close_to_tell": 1}, "mean_difference": -0.0717, "mean_absolute_difference_as_percent_of_the_mean_size": 17.1, "mean_absolute_difference_in_changes_between_members_as_percent_of_their_mean_size": 14.8}, "RPBE against r²SCAN+rVV10": {"on_each_member's_sign": {"agree": 5, "disagree": 0, "too_close_to_tell": 1}, "on_each_pair's_order": {"agree": 14, "disagree": 0, "too_close_to_tell": 1}, "mean_difference": -0.153, "mean_absolute_difference_as_percent_of_the_mean_size": 32.9, "mean_absolute_difference_in_changes_between_members_as_percent_of_their_mean_size": 31.8}}}, {"quantity": "the first layer buried under the substrate's top one, over lying on it, in eV per atom", "methods_and_checks": ["Slab DFT in our DFT code, on pseudomorphic layers in the face's smallest cell, whose stacking r²SCAN+rVV10 chose and each method relaxed (VASP's values are single points). A negative first layer wets. This method missed our own mark against measurements. In r²SCAN+rVV10 the first layer's sign gave the observed growth in 29 of 35 pairs, and wrongly said 'wets' in 1 and 'does not wet' in 5, while guessing that metals alone are wetted gets 29. Most of the latter misses are cobalt's. Real growth needn't be in equilibrium, and no nitride or carbide was among those pairs. On twelve of their own faces, metals' layers, which should be zero, were within 0.04 eV of it (about 1% of their cohesive energies). The smallest cell can hold a layer that isn't stable. "], "members": [{"member": "Co", "note": "Its own record lists doubts.", "r²SCAN+rVV10": -0.17, "PBEsol": -0.15, "rev-vdW-DF2": -0.15, "RPBE": -0.16}, {"member": "Cu", "note": "Its own record lists doubts.", "r²SCAN+rVV10": 0.24, "PBEsol": 0.22, "rev-vdW-DF2": 0.22, "RPBE": 0.22}, {"member": "Os", "note": "Its own record lists doubts.", "r²SCAN+rVV10": 0.11, "PBEsol": 0.04, "rev-vdW-DF2": 0.01, "RPBE": 0.0}, {"member": "Rh", "note": "Its own record lists doubts.", "r²SCAN+rVV10": 0.16, "PBEsol": 0.17, "rev-vdW-DF2": 0.13, "RPBE": 0.13}, {"member": "Ru", "note": "Its own record lists doubts.", "r²SCAN+rVV10": 0.04, "PBEsol": 0.0, "rev-vdW-DF2": -0.03, "RPBE": -0.03}, {"member": "V", "note": "Its own record lists doubts.", "r²SCAN+rVV10": -0.51, "PBEsol": -0.56, "rev-vdW-DF2": -0.58, "RPBE": -0.59}], "agreement": {"margin": 0.04, "PBEsol against r²SCAN+rVV10": {"on_each_member's_sign": {"agree": 4, "disagree": 0, "too_close_to_tell": 2}, "on_each_pair's_order": {"agree": 14, "disagree": 0, "too_close_to_tell": 1}, "mean_difference": -0.025, "mean_absolute_difference_as_percent_of_the_mean_size": 17.1, "mean_absolute_difference_in_changes_between_members_as_percent_of_their_mean_size": 13.5}, "rev-vdW-DF2 against r²SCAN+rVV10": {"on_each_member's_sign": {"agree": 4, "disagree": 0, "too_close_to_tell": 2}, "on_each_pair's_order": {"agree": 14, "disagree": 0, "too_close_to_tell": 1}, "mean_difference": -0.045, "mean_absolute_difference_as_percent_of_the_mean_size": 25.2, "mean_absolute_difference_in_changes_between_members_as_percent_of_their_mean_size": 16.4}, "RPBE against r²SCAN+rVV10": {"on_each_member's_sign": {"agree": 4, "disagree": 0, "too_close_to_tell": 2}, "on_each_pair's_order": {"agree": 14, "disagree": 0, "too_close_to_tell": 1}, "mean_difference": -0.05, "mean_absolute_difference_as_percent_of_the_mean_size": 26.0, "mean_absolute_difference_in_changes_between_members_as_percent_of_their_mean_size": 17.0}}}]}